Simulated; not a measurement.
{"material": "Pnma Ru₂Si(001) on P4₂/mnm SnO₂(110)", "family": "metals on semiconductors and insulators", "design": {"substrate": "SnO2", "film": "Ru2Si", "fit": 1}, "method": "One abrupt interface between two stoichiometric slabs in vacuum, at 0 K, with the film strained to the substrate. Indices are on the axes of each space group's standard setting. Each crystal was relaxed beforehand in r²SCAN+rVV10 in VASP. The learned potential PET-MAD ranked its faces and endings, and with D3 chose the arrangement, and but for magnetic metals and some other magnets set the film's thinning and inner displacements and each slab's far face, which DFT holds as they are. r²SCAN+rVV10 in our DFT code (PAW, 480 eV, dipole correction) relaxed up to 6 Å on each side of the interface, and the same atoms of each slab alone, for up to three pairs of endings. The values are those of the pair with the highest work of separation less the cost of its two cuts, which is the potential's less what the bare slabs gain in DFT. Band edges are those of the unstrained bulk crystals in HSE06, plus any spin–orbit shift from r²SCAN in VASP, lined up by the atoms' potentials in each slab's middle, and followed to the interface along any field there.", "check_against_measurements": {"summary": "The barriers were compared with published measurements on 249 pairs, whatever face was measured and with a pair's two barriers related by its measured gap, and were 0.45 eV off for electrons and 0.53 for holes (root mean square), with the largest misses on wide gaps. Their differences between two substrates under one metal beat predicting none, though for electrons only narrowly without the gaps of over 5 eV, but those between two metals on one substrate didn't: they were 0.44 eV off against 0.38, though 70% of those measured at 0.2 eV or more had the right sign. The works were compared with those of 62 pairs, mostly from liquid drops on ceramics or glass and then raised by 28% (the median by which the solid metals' calculated surface energies exceed their liquids' measured surface tensions), and were 0.76 J/m² too high on average, most of all on nitrides, SiC and diamond, and their differences were worse than predicting none (1.04 against 0.54 J/m²). The dipole is unchecked. Where two metals' barriers were calculated to differ by 0.65 eV or more, the measured difference was typically a third of that, so a ranking of metals is the calculation's, and may not hold in real contacts. The 25 electron barriers that were calculated at 0.6 eV or less, with 1.5 eV or more for holes, were 0.5 eV too low on average. About a fifth of the library was added after this comparison: most of its magnets, ordered alloys and semimetals, every crystal of over 24 atoms, and those with Pr, Nd or a noble gas. Eleven electron barriers with those metals, seven of them Cr's, were then 0.77 eV off, or 0.43 without Cr on BN, which was 2.2 eV too low. Three more were stopped unfinished.", "properties": {"electron barrier": {"bar": "missed, with an error in a change of substrate of 0.63 eV, against a bar of 0.40 and 1.31 for predicting no change", "least_change_taken_as_resolved": "0.65 eV"}, "hole barrier": {"bar": "missed, with an error in a change of substrate of 0.80 eV, against a bar of 0.40 and 1.71 for predicting no change", "least_change_taken_as_resolved": "0.8 eV"}}, "failed": {"a barrier's change between two metals on one substrate": "an error of 0.44 eV, against a bar of 0.40 and 0.38 for predicting no change", "work of separation": "an error in a change of 1.04 J/m², against a bar of 0.45 and 0.54 for predicting no change"}}, "known_limit": "Against measurements of liquid metals on crystals with a gap, this method's works of separation did worse than predicting no change. They are those of ideal, clean faces, and can be many times the measured ones, above all on diamond, SiC and nitrides.", "warnings": ["Nothing tests how far the two crystals would react in time, or whether this interface could be grown. Other faces, endings or oxygen contents can give very different values."], "caution": "Some of these results are doubtful; see the notes after them.", "substrate": {"formula": "SnO2", "space_group": "P4_2/mnm", "lattice_lengths_A": [4.752, 4.752, 3.205], "face": "(110)", "cells_in_the_ending": 1, "outer_planes_before_relaxing": "O, Sn₂O₂ at 1.3 Å, O at 2.6 Å", "on_the_relaxed_bare_face": "each element's outermost atom lies at a depth of 0.0 Å for O and 1.2 Å for Sn", "hse06_gap_eV": 2.85, "r2scan_rvv10_gap_without_spin_orbit_coupling_eV": 1.75, "spin_orbit_coupling_included": true, "bare_ionisation_energy_eV": 9.12, "bare_electron_affinity_eV": 6.27}, "film": {"formula": "Ru2Si", "space_group": "Pnma", "lattice_lengths_A": [5.26, 4.004, 7.383], "face": "(001)", "cells_in_the_ending": 1, "outer_planes_before_relaxing": "RuSi, Ru at 1.1 Å, Ru at 1.6 Å, RuSi at 2.6 Å", "on_the_relaxed_bare_face": "each element's outermost atom lies at a depth of 0.0 Å for Ru and 0.2 Å for Si", "note": "The lattice lengths are the unstrained crystal's, and the bare levels the strained film's.", "bare_work_function_eV": 4.61}, "fit": "3 cells of Ru₂Si(001) on 3 of SnO₂(110), with [1-10] along [1-10], in 64.6 Å² and 180 atoms; the film is strained by +4.8% and −2.4% in the plane and −0.7% along its normal", "values": {"electron_barrier_eV": -0.23, "hole_barrier_eV": 3.08, "work_of_separation_J_per_m2": 2.02, "shortest_distance_across_A": 1.74, "interface_dipole_eV": -1.43}, "standard_errors": {"electron_barrier_eV": 0.23, "hole_barrier_eV": 0.23, "interface_dipole_eV": 0.23}, "definitions": {"electron_barrier_eV": "The substrate's conduction edge less the Fermi level.", "hole_barrier_eV": "The Fermi level less the substrate's valence edge.", "work_of_separation_J_per_m2": "The energy to part the interface into two relaxed slabs, with the film still strained.", "shortest_distance_across_A": "The shortest distance between an atom of the substrate and one of the film.", "interface_dipole_eV": "How far joining raises the film's levels against the substrate's, from where a common vacuum level puts them.", "standard_errors": "Rough allowances for tied endings, a field in a slab, charge in r²SCAN's bands or a semimetal's gap on the k-mesh. They aren't statistical, and leave out the method's own error."}, "search": ["the learned potential PET-MAD, with D3's dispersion, relaxed 32 placings, and has a work of separation of 2.11 J/m² for this one", "SnO₂ ends, before relaxing and in one cell of its face, in O, Sn₂O₂ at 1.3 Å, O at 2.6 Å", "Ru₂Si ends, before relaxing and in one cell of its face, in RuSi, Ru at 1.1 Å, Ru at 1.6 Å, RuSi at 2.6 Å"], "other_endings": [], "bonding": "shortest distance across 1.74 Å (Si–O, the film's atom first); contacts within 1.17 times their covalent radii and 0.7 Å of both atoms' shortest: Si–O 3.1 per nm² at 1.74–1.78 Å, Ru–O 6.2 per nm² at 2.14–2.42 Å, Ru–Sn 4.6 per nm² at 2.68–3.22 Å, Si–Sn 1.5 per nm² at 2.84 Å", "structure": {"cell_A": [[0.0, 6.72, 0.0], [-9.614, 0.0, 0.0], [0.0, 0.0, 48.0]], "symbols": "O Sn Sn O O O O Sn Sn O O O O Sn Sn O O O O Sn Sn O O O O Sn Sn O O O O Sn Sn O O O O Sn Sn O O O O Sn Sn O O O O Sn Sn O O O O Sn Sn O O O O Sn Sn O O O O Sn Sn O O O O Sn Sn O O O O Sn Sn O O O O Sn Sn O O O O Sn Sn O O O O Sn Sn O O O O Sn Sn O O O Ru Si Ru Ru Si Ru Ru Si Ru Ru Si Ru Ru Si Ru Ru Si Ru Ru Si Ru Ru Si Ru Ru Si Ru Ru Si Ru Ru Si Ru Ru Si Ru Ru Si Ru Ru Si Ru Ru Si Ru Ru Si Ru Ru Si Ru Ru Si Ru Ru Si Ru Ru Si Ru Ru Si Ru Ru Si Ru Ru Si Ru Ru Si Ru", "substrate_atoms": 108, "positions_from_the_learned_potential_A": [[-6.41, 0.0, 7.06], [-6.41, 3.36, 8.5], [-4.81, 6.72, 8.23], [-4.81, 2.11, 8.24], [-4.81, 4.6, 8.24], [-6.41, 6.72, 9.68], [-6.41, 3.36, 10.49], [-6.41, 6.72, 11.72], [-4.81, 3.36, 11.81], [-4.81, 5.4, 11.77], [-4.81, 1.31, 11.77], [-6.41, 3.36, 13.07], [-6.41, 0.0, 13.82], [-6.41, 3.36, 15.12], [-4.81, 0.0, 15.12], [-4.81, 2.05, 15.12], [-4.81, 4.67, 15.12], [-6.41, 0.0, 16.43], [-6.41, 3.36, 17.18], [-6.41, 0.0, 18.48], [-4.81, 3.36, 18.48], [-4.81, 5.41, 18.48], [-4.81, 1.31, 18.48], [-6.41, 3.36, 19.79], [-6.41, 0.0, 20.54], [-6.41, 3.35, 21.81], [-4.83, 6.72, 21.86], [-4.81, 2.06, 21.86], [-4.82, 4.66, 21.89], [-6.39, 0.06, 23.26], [-6.42, 3.29, 23.89], [-6.42, 6.7, 25.44], [-4.8, 3.36, 25.1], [-4.81, 5.37, 25.09], [-4.8, 1.36, 25.46], [-6.4, 3.55, 26.5], [-3.21, 0.0, 7.06], [-3.21, 3.36, 8.5], [-1.6, 6.72, 8.23], [-1.6, 2.11, 8.24], [-1.6, 4.6, 8.24], [-3.2, 6.72, 9.68], [-3.21, 3.36, 10.49], [-3.2, 6.72, 11.72], [-1.6, 3.36, 11.81], [-1.6, 5.4, 11.77], [-1.6, 1.31, 11.77], [-3.2, 3.36, 13.07], [-3.2, 0.0, 13.82], [-3.2, 3.36, 15.12], [-1.6, 0.0, 15.12], [-1.6, 2.05, 15.12], [-1.6, 4.67, 15.12], [-3.2, 0.0, 16.43], [-3.2, 3.36, 17.18], [-3.2, 0.0, 18.48], [-1.6, 3.36, 18.48], [-1.6, 5.41, 18.48], [-1.6, 1.31, 18.48], [-3.2, 3.36, 19.79], [-3.2, 0.0, 20.54], [-3.21, 3.36, 21.78], [-1.6, 0.01, 21.81], [-1.6, 2.07, 21.88], [-1.61, 4.67, 21.89], [-3.2, 0.02, 23.16], [-3.23, 3.31, 23.84], [-3.18, 6.67, 25.16], [-1.6, 3.29, 25.01], [-1.62, 5.34, 25.23], [-1.57, 1.28, 25.12], [-3.12, 3.35, 26.44], [-0.0, 0.0, 7.06], [-0.0, 3.36, 8.5], [-8.01, 6.72, 8.23], [-8.01, 2.11, 8.24], [-8.01, 4.6, 8.24], [-9.61, 6.72, 9.68], [-0.0, 3.36, 10.49], [-0.0, 6.72, 11.72], [-8.01, 3.36, 11.81], [-8.01, 5.4, 11.77], [-8.01, 1.31, 11.77], [0.0, 3.36, 13.07], [0.0, 0.0, 13.82], [0.0, 3.36, 15.12], [-8.01, 0.0, 15.12], [-8.01, 2.05, 15.12], [-8.01, 4.67, 15.12], [0.0, 0.0, 16.43], [0.0, 3.36, 17.18], [0.0, 0.0, 18.48], [-8.01, 3.36, 18.48], [-8.01, 5.41, 18.48], [-8.01, 1.31, 18.48], [0.0, 3.36, 19.79], [0.0, 0.0, 20.54], [-9.61, 3.37, 21.78], [-7.99, 0.0, 21.88], [-8.02, 2.06, 21.86], [-8.0, 4.67, 21.88], [-0.01, 6.71, 23.17], [-9.6, 3.36, 23.84], [-9.59, 0.0, 25.2], [-8.04, 3.41, 25.11], [-8.01, 5.41, 25.09], [-8.03, 1.38, 25.25], [-0.12, 3.5, 26.5], [-1.09, 1.49, 40.94], [-2.53, 6.18, 40.77], [-8.35, 1.41, 40.15], [-0.38, 5.83, 39.59], [-1.24, 1.26, 38.66], [-2.98, 5.56, 38.47], [-8.82, 0.75, 37.58], [-0.98, 5.0, 37.27], [-1.85, 0.43, 36.47], [-3.44, 4.91, 35.89], [-8.99, 0.53, 35.11], [-0.81, 5.23, 34.83], [-1.38, 1.08, 33.89], [-2.82, 5.79, 33.61], [-8.36, 1.4, 32.83], [-0.4, 5.92, 32.16], [-1.09, 1.42, 31.49], [-3.02, 5.47, 31.19], [-8.74, 0.92, 30.19], [-1.02, 5.0, 29.84], [-1.88, 0.45, 29.29], [-3.49, 5.0, 28.69], [-9.23, 0.36, 28.03], [-0.85, 5.24, 27.46], [-4.29, 3.73, 40.94], [-5.73, 1.7, 40.77], [-1.94, 3.65, 40.15], [-3.59, 1.35, 39.59], [-4.45, 3.5, 38.66], [-6.19, 1.08, 38.47], [-2.41, 2.99, 37.58], [-4.18, 0.52, 37.27], [-5.05, 2.67, 36.47], [-6.65, 0.43, 35.89], [-2.58, 2.77, 35.11], [-4.02, 0.75, 34.83], [-4.59, 3.32, 33.89], [-6.02, 1.31, 33.61], [-1.95, 3.64, 32.83], [-3.5, 1.36, 32.18], [-4.45, 3.47, 31.47], [-6.19, 1.05, 31.2], [-2.38, 3.03, 30.25], [-4.25, 0.41, 30.01], [-4.96, 2.65, 29.22], [-6.39, 0.09, 28.27], [-2.86, 2.52, 27.93], [-4.0, 0.47, 27.57], [-7.5, 5.97, 40.94], [-8.94, 3.94, 40.77], [-5.15, 5.89, 40.15], [-6.79, 3.59, 39.59], [-7.65, 5.74, 38.66], [-9.39, 3.32, 38.47], [-5.62, 5.23, 37.58], [-7.38, 2.76, 37.27], [-8.26, 4.91, 36.47], [-0.24, 2.67, 35.89], [-5.78, 5.01, 35.11], [-7.22, 2.99, 34.83], [-7.79, 5.56, 33.89], [-9.23, 3.55, 33.61], [-5.16, 5.88, 32.83], [-6.77, 3.65, 32.3], [-7.7, 5.81, 31.41], [-9.39, 3.42, 31.16], [-5.66, 5.16, 30.3], [-7.3, 2.91, 30.13], [-8.24, 4.93, 29.1], [-0.39, 2.77, 28.47], [-6.1, 4.4, 28.02], [-7.52, 2.21, 27.97]], "relaxed_positions_A": [[-6.41, 0.0, 7.06], [-6.41, 3.36, 8.5], [-4.81, 6.72, 8.23], [-4.81, 2.11, 8.24], [-4.81, 4.6, 8.24], [-6.41, 6.72, 9.68], [-6.41, 3.36, 10.49], [-6.41, 6.72, 11.72], [-4.81, 3.36, 11.81], [-4.81, 5.4, 11.77], [-4.81, 1.31, 11.77], [-6.41, 3.36, 13.07], [-6.41, 0.0, 13.82], [-6.41, 3.36, 15.12], [-4.81, 0.0, 15.12], [-4.81, 2.05, 15.12], [-4.81, 4.67, 15.12], [-6.41, 0.0, 16.43], [-6.41, 3.36, 17.18], [-6.41, 0.0, 18.48], [-4.81, 3.36, 18.48], [-4.81, 5.41, 18.48], [-4.81, 1.31, 18.48], [-6.41, 3.36, 19.79], [-6.41, 0.0, 20.54], [-6.41, 3.35, 21.82], [-4.83, 6.71, 21.9], [-4.8, 2.05, 21.85], [-4.81, 4.66, 21.85], [-6.41, 0.01, 23.23], [-6.42, 3.35, 23.88], [-6.42, 6.74, 25.47], [-4.78, 3.37, 25.09], [-4.81, 5.38, 25.17], [-4.86, 1.36, 25.16], [-6.34, 3.59, 26.55], [-3.21, 0.0, 7.06], [-3.21, 3.36, 8.5], [-1.6, 6.72, 8.23], [-1.6, 2.11, 8.24], [-1.6, 4.6, 8.24], [-3.2, 6.72, 9.68], [-3.21, 3.36, 10.49], [-3.2, 6.72, 11.72], [-1.6, 3.36, 11.81], [-1.6, 5.4, 11.77], [-1.6, 1.31, 11.77], [-3.2, 3.36, 13.07], [-3.2, 0.0, 13.82], [-3.2, 3.36, 15.12], [-1.6, 0.0, 15.12], [-1.6, 2.05, 15.12], [-1.6, 4.67, 15.12], [-3.2, 0.0, 16.43], [-3.2, 3.36, 17.18], [-3.2, 0.0, 18.48], [-1.6, 3.36, 18.48], [-1.6, 5.41, 18.48], [-1.6, 1.31, 18.48], [-3.2, 3.36, 19.79], [-3.2, 0.0, 20.54], [-3.21, 3.36, 21.79], [-1.6, -0.0, 21.84], [-1.6, 2.06, 21.86], [-1.61, 4.66, 21.83], [-3.19, -0.02, 23.19], [-3.2, 3.37, 23.83], [-3.21, 6.74, 25.26], [-1.59, 3.29, 25.03], [-1.64, 5.34, 25.33], [-1.55, 1.28, 25.09], [-3.11, 3.17, 26.45], [-0.0, 0.0, 7.06], [-0.0, 3.36, 8.5], [-8.01, 6.72, 8.23], [-8.01, 2.11, 8.24], [-8.01, 4.6, 8.24], [-9.61, 6.72, 9.68], [-0.0, 3.36, 10.49], [-0.0, 6.72, 11.72], [-8.01, 3.36, 11.81], [-8.01, 5.4, 11.77], [-8.01, 1.31, 11.77], [0.0, 3.36, 13.07], [0.0, 0.0, 13.82], [0.0, 3.36, 15.12], [-8.01, 0.0, 15.12], [-8.01, 2.05, 15.12], [-8.01, 4.67, 15.12], [0.0, 0.0, 16.43], [0.0, 3.36, 17.18], [0.0, 0.0, 18.48], [-8.01, 3.36, 18.48], [-8.01, 5.41, 18.48], [-8.01, 1.31, 18.48], [0.0, 3.36, 19.79], [0.0, 0.0, 20.54], [-9.61, 3.37, 21.79], [-7.99, -0.01, 21.89], [-8.02, 2.05, 21.85], [-8.0, 4.66, 21.83], [-0.01, 6.68, 23.17], [-9.61, 3.41, 23.82], [-9.59, -0.03, 25.23], [-8.04, 3.4, 25.1], [-7.98, 5.41, 25.11], [-8.03, 1.38, 25.19], [-0.07, 3.39, 26.47], [-0.97, 1.46, 40.98], [-2.41, 6.14, 40.82], [-8.23, 1.37, 40.2], [-0.26, 5.8, 39.64], [-1.12, 1.23, 38.71], [-2.86, 5.52, 38.52], [-8.7, 0.72, 37.63], [-0.86, 4.97, 37.32], [-1.73, 0.39, 36.52], [-3.32, 4.87, 35.94], [-8.87, 0.49, 35.16], [-0.69, 5.19, 34.88], [-1.27, 1.05, 33.94], [-2.7, 5.75, 33.66], [-8.24, 1.37, 32.88], [-0.23, 5.87, 32.24], [-1.03, 1.29, 31.48], [-2.86, 5.51, 31.2], [-8.61, 0.86, 30.17], [-0.9, 4.94, 29.94], [-1.73, 0.44, 29.21], [-3.31, 4.85, 28.72], [-9.16, 0.25, 28.01], [-0.79, 5.09, 27.58], [-4.17, 3.7, 40.98], [-5.61, 1.66, 40.82], [-1.82, 3.62, 40.2], [-3.47, 1.32, 39.64], [-4.33, 3.47, 38.71], [-6.07, 1.04, 38.52], [-2.29, 2.96, 37.63], [-4.06, 0.49, 37.32], [-4.93, 2.63, 36.52], [-6.53, 0.39, 35.94], [-2.46, 2.73, 35.16], [-3.9, 0.71, 34.88], [-4.47, 3.29, 33.94], [-5.9, 1.27, 33.66], [-1.83, 3.61, 32.88], [-3.39, 1.38, 32.3], [-4.3, 3.54, 31.52], [-6.08, 1.02, 31.23], [-2.31, 2.93, 30.29], [-4.03, 0.53, 30.13], [-4.93, 2.65, 29.26], [-6.54, 0.14, 28.32], [-2.91, 2.31, 27.96], [-4.16, 0.15, 27.76], [-7.38, 5.94, 40.98], [-8.82, 3.9, 40.82], [-5.03, 5.86, 40.2], [-6.67, 3.56, 39.64], [-7.53, 5.71, 38.71], [-9.27, 3.28, 38.52], [-5.5, 5.2, 37.63], [-7.27, 2.73, 37.32], [-8.14, 4.87, 36.52], [-0.12, 2.63, 35.94], [-5.67, 4.97, 35.16], [-7.1, 2.95, 34.88], [-7.68, 5.53, 33.94], [-9.11, 3.51, 33.66], [-5.04, 5.85, 32.88], [-6.64, 3.66, 32.33], [-7.55, 5.79, 31.46], [-9.32, 3.31, 31.21], [-5.5, 5.21, 30.31], [-7.23, 2.84, 30.19], [-8.15, 4.88, 29.2], [-0.28, 2.7, 28.51], [-5.97, 4.49, 28.05], [-7.43, 2.37, 27.94]], "largest_force_eV_per_A": 0.047}, "notes_on_the_results": {"warnings": ["The Fermi level has reached r²SCAN's own conduction band, whose carriers hold it back, so the barriers are less sure. The edges are read just behind the relaxed atoms.", "A negative barrier's size isn't reliable, since the edges were corrected after the charge had settled, and the k-mesh misses the band's extremum. It means that there is little or no barrier, and that the other is about the gap."]}, "run_times": ["structure search with the learned potential PET-MAD and D3 (180 atoms): 413 s on 16 vCPUs (Intel Xeon).", "r²SCAN+rVV10 potentials and edges of a bulk crystal in our DFT code (6 atoms): 6 s on 16 vCPUs (Intel Xeon).", "HSE06 band edges of a bulk crystal in our DFT code (6 atoms): 5 s on 16 vCPUs (AMD EPYC).", "r²SCAN+rVV10 relaxation of a slab in our DFT code, 3 runs (72 to 180 atoms): 194 to 2,163 s each on 16 vCPUs (Intel Xeon).", "r²SCAN+rVV10 single point of a slab in our DFT code (180 atoms): 387 s on 60 vCPUs (Intel Xeon).", "r²SCAN+rVV10 single point of a slab in our DFT code, 2 runs (72 to 108 atoms): 148 to 153 s each on 16 vCPUs (AMD EPYC, Intel Xeon)."]}